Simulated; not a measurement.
{"formula": "Ge2B2O5", "space_group": "P1", "property": "dielectric response", "method": {"name": "r²SCAN perturbation theory, at 0 K", "program": "dft", "known_error": "In our tests against measurements, in r²SCAN, electronic permittivities of main-group and closed-shell compounds were typically 4% too high (65 crystals), and static ones under 20 were 4% off (85, mostly measured at room temperature)."}, "notes": ["The indices and the reflectance, at normal incidence, hold well below the gap and above the vibrations, and the polarisability is by Clausius and Mossotti's relation. A single permittivity is a mean over directions, and the single index and the reflectance follow from the mean electronic permittivity. The principal indices are listed lowest first, and the birefringence is their spread.", "Tensors have x along a and y in the plane of a and b, and a Born tensor is that of the atom at its site's listed position, with a row for each direction of the field. An element's sites are numbered in the structure's order.", "The listed frequencies are harmonic, at Γ and transverse, with each degenerate set given once. Stability away from Γ wasn't calculated.", "The static permittivity is for a cell that keeps its shape, so it leaves out any part from a piezoelectric strain.", "The remaining notes are on the crystal's structure and ground state.", "The gap in r²SCAN is typically 20 to 30% too narrow, by our tests."], "values": {"static_permittivity": 10.1, "electronic_permittivity": 3.65, "ionic_permittivity": 6.47, "refractive_index": 1.91, "principal_refractive_indices": [1.884, 1.915, 1.93], "birefringence": 0.046, "reflectance_below_the_gap": 0.098, "electronic_polarisability_Å3_per_formula_unit": 12.3, "static_permittivity_tensor": [[11.5, -0.69, -0.5], [-0.69, 8.71, 0.75], [-0.5, 0.75, 10.2]], "electronic_permittivity_tensor": [[3.65, -0.04, 0.02], [-0.04, 3.59, 0.05], [0.02, 0.05, 3.7]], "born_charges_e": [{"site": "Ge1", "mean": 2.48, "tensor": [[2.42, 0.13, 0.31], [0.35, 2.52, 0.45], [0.35, 0.37, 2.52]]}, {"site": "Ge2", "mean": 2.38, "tensor": [[2.19, 0.12, -0.25], [-0.04, 2.31, -0.16], [-0.08, -0.27, 2.63]]}, {"site": "Ge3", "mean": 2.78, "tensor": [[3.22, -0.01, 0.03], [0.08, 2.27, 0.17], [0.05, 0.16, 2.87]]}, {"site": "Ge4", "mean": 2.87, "tensor": [[2.94, -0.24, 0.03], [-0.32, 2.58, 0.13], [0.1, 0.25, 3.1]]}, {"site": "Ge5", "mean": 2.51, "tensor": [[2.33, -0.43, 0.1], [-0.54, 2.71, -0.22], [0.21, -0.42, 2.49]]}, {"site": "Ge6", "mean": 2.52, "tensor": [[2.39, 0.1, 0.14], [-0.23, 2.48, 0.43], [-0.18, 0.53, 2.68]]}, {"site": "B1", "mean": 2.53, "tensor": [[0.9, -0.21, 0.73], [-0.5, 4.17, -0.15], [0.88, 0.11, 2.51]]}, {"site": "B2", "mean": 2.51, "tensor": [[2.76, 0.33, 0.14], [0.2, 2.23, -0.28], [-0.23, -0.03, 2.55]]}, {"site": "B3", "mean": 2.57, "tensor": [[2.89, -0.19, -0.18], [0.13, 2.03, 0.36], [0.28, -0.06, 2.79]]}, {"site": "B4", "mean": 2.43, "tensor": [[1.11, 0.29, 0.27], [0.78, 3.73, -0.45], [0.27, -0.35, 2.47]]}, {"site": "B5", "mean": 2.54, "tensor": [[2.55, -0.4, 0.06], [-0.15, 2.53, 0.32], [-0.52, 0.22, 2.53]]}, {"site": "B6", "mean": 2.59, "tensor": [[2.94, -0.29, 0.04], [-0.01, 2.23, -0.06], [0.37, 0.17, 2.61]]}, {"site": "O1", "mean": -2.09, "tensor": [[-1.98, -0.29, 0.36], [-0.04, -2.81, -0.65], [0.47, -1.12, -1.47]]}, {"site": "O2", "mean": -2.07, "tensor": [[-1.75, -0.79, -0.26], [-0.64, -1.7, -0.15], [-0.14, 0.28, -2.75]]}, {"site": "O3", "mean": -1.97, "tensor": [[-1.41, 0.05, -0.29], [-0.03, -2.58, -0.64], [-0.33, -0.63, -1.91]]}, {"site": "O4", "mean": -1.91, "tensor": [[-1.28, 0.33, -0.32], [0.22, -2.18, 0.7], [-0.45, 0.45, -2.28]]}, {"site": "O5", "mean": -2.06, "tensor": [[-2.18, 0.95, -0.16], [0.58, -1.94, -0.39], [-0.19, -0.3, -2.07]]}, {"site": "O6", "mean": -2.05, "tensor": [[-2.08, 0.89, -0.03], [0.67, -1.79, 0.27], [0.17, 0.26, -2.27]]}, {"site": "O7", "mean": -2.0, "tensor": [[-2.07, 0.83, -0.38], [0.53, -2.01, -0.53], [-0.39, -0.7, -1.92]]}, {"site": "O8", "mean": -1.85, "tensor": [[-1.07, -0.12, -0.04], [-0.28, -2.0, 0.68], [0.15, 0.67, -2.49]]}, {"site": "O9", "mean": -2.03, "tensor": [[-1.57, 0.46, -0.59], [0.22, -2.81, 0.71], [-0.38, 0.4, -1.71]]}, {"site": "O10", "mean": -1.96, "tensor": [[-1.42, -0.59, -0.36], [-0.79, -2.65, -0.4], [-0.49, -0.41, -1.82]]}, {"site": "O11", "mean": -1.93, "tensor": [[-1.86, -0.68, 0.14], [-0.58, -1.55, 0.15], [0.14, 0.21, -2.37]]}, {"site": "O12", "mean": -2.03, "tensor": [[-2.82, -0.02, -0.22], [0, -1.27, -0.55], [-0.03, -0.74, -2.01]]}, {"site": "O13", "mean": -2.23, "tensor": [[-2.56, -0.3, 0.27], [-0.02, -2.07, 0], [-0.02, 0.49, -2.07]]}, {"site": "O14", "mean": -2.33, "tensor": [[-3.15, -0.13, 0.24], [0, -1.18, -0.4], [-0.14, 0.01, -2.65]]}, {"site": "O15", "mean": -2.2, "tensor": [[-1.44, 0.21, 0.23], [0.42, -3.21, 0.66], [0.15, 0.45, -1.94]]}], "infrared_active_frequencies_cm-1": [91, 92, 101, 107, 112, 121, 124, 129, 136, 143, 146, 150, 157, 169, 173, 188, 194, 195, 217, 225, 234, 241, 249, 260, 280, 287, 305, 317, 321, 334, 368, 374, 384, 393, 396, 414, 434, 442, 453, 486, 504, 506, 527, 541, 556, 571, 595, 612, 615, 643, 667, 674, 685, 700, 710, 723, 749, 768, 779, 810, 843, 853, 895, 907, 929, 947, 953, 975, 994, 1024, 1026, 1095, 1119, 1129, 1288, 1318, 1345, 1367], "permittivity_that_each_adds": [0.11, 0.11, 0.44, 0.38, 0.3, 0.12, 0.34, 0.05, 0.12, 0.14, 0.03, 0.07, 0.16, 0.11, 0.06, 0.23, 0.09, 0.19, 0.28, 0.15, 0.05, 0.02, 0.34, 0.06, 0.11, 0.03, 0.22, 0.1, 0.01, 0.11, 0.02, 0.13, 0.03, 0.05, 0.13, 0.07, 0.09, 0.15, 0.02, 0.04, 0.01, 0.04, 0.01, 0.01, 0.02, 0.03, 0.03, 0.01, 0.02, 0.01, 0.01, 0.0, 0.02, 0.04, 0.0, 0.03, 0.03, 0.0, 0.0, 0.01, 0.1, 0.04, 0.1, 0.05, 0.12, 0.07, 0.05, 0.02, 0.05, 0.01, 0.02, 0.01, 0.06, 0.03, 0.01, 0.06, 0.03, 0.05], "other_optical_frequencies_cm-1": [], "highest_polar_longitudinal_frequency_cm-1": 1418}, "structure": {"cell": {"a": 6.598, "b": 7.088, "c": 7.686, "alpha": 76.7, "beta": 77.34, "gamma": 72.99}, "sites": [["Ge", "1a", 0, 0, 0], ["Ge", "1a", 0.0089, 0.0048, 0.5608], ["Ge", "1a", 0.1964, 0.4767, 0.3283], ["Ge", "1a", 0.5742, 0.9686, 0.8607], ["Ge", "1a", 0.6972, 0.4609, 0.6096], ["Ge", "1a", 0.7679, 0.4244, 0.1838], ["B", "1a", 0.0496, 0.6087, 0.7993], ["B", "1a", 0.1962, 0.2749, 0.699], ["B", "1a", 0.2046, 0.3166, 0.0078], ["B", "1a", 0.5095, 0.8182, 0.4039], ["B", "1a", 0.5388, 0.1186, 0.1699], ["B", "1a", 0.5529, 0.1175, 0.4889], ["O", "1a", 0.0129, 0.235, 0.0799], ["O", "1a", 0.0551, 0.1361, 0.7403], ["O", "1a", 0.0743, 0.4855, 0.6781], ["O", "1a", 0.1238, 0.5327, 0.96], ["O", "1a", 0.3227, 0.229, 0.8467], ["O", "1a", 0.3331, 0.2558, 0.521], ["O", "1a", 0.3383, 0.2793, 0.1468], ["O", "1a", 0.4924, 0.9245, 0.2339], ["O", "1a", 0.5086, 0.62, 0.4498], ["O", "1a", 0.542, 0.9111, 0.531], ["O", "1a", 0.6438, 0.1731, 0.2977], ["O", "1a", 0.6868, 0.1083, 0.9946], ["O", "1a", 0.686, 0.139, 0.6125], ["O", "1a", 0.9134, 0.4036, 0.3877], ["O", "1a", 0.9455, 0.8077, 0.7632]], "relaxed_in": "r²SCAN", "starting_structure": "a guess, made by putting other elements into another crystal's structure, and relaxing or resizing it with learned potentials"}, "ground_state": {"method": "r²SCAN", "program": "dft", "energy_above_hull_meV_per_atom": 100, "magnetic_order": "none"}, "notes_on_the_results": {"notes": ["Of the 6.47 that the ions add to the mean permittivity, 0.44 comes from the vibration at 101 cm⁻¹ (kinetic energy 72% Ge and 23% O). The lowest vibration that adds 0.1 or more is at 91 cm⁻¹ (67% Ge and 30% O), and adds 0.11. The polar vibrations' mean frequency, weighted by what each adds and taken over inverse squares, is 167 cm⁻¹.", "The lowest optical vibration's kinetic energy is 67% Ge and 30% O, and the highest one's 74% B and 26% O."]}, "run_times": {"this_property": ["r²SCAN DFPT Γ-point phonons, permittivity and Born charges with their ground state (27 atoms, 36 k-points, further k-points of its own for the field's response): 4.5 min on 16 vCPUs (Intel Xeon)."]}}